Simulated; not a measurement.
{"step": "HCHO* → CH2* + O*", "face": "Mo(111)", "method": "r²SCAN+rVV10 single points in two plane-wave PAW programs, our DFT code and VASP 6.6.1 (at 600 eV, mostly on its GW or hard potentials, with real-space projectors and from a rough start in RPBE), on a saddle and the minima on its two sides, as rev-vdW-DF2 made them from a learned potential's path. They share the slab of 84 atoms, the k-mesh and the smearing. Both values are without spin, so that they can be compared. rev-vdW-DF2 found no moment at the saddle, though r²SCAN may have a lower, magnetic state. The minima needn't be the lowest states of the reactants and products, and a star marks what is adsorbed. This tests the programs, and says nothing of the functional's own error.", "bonded": {"before": "C to 2 Mo; O to 2 Mo", "top": "C to 2 Mo; O to 2 Mo", "after": "C to 3 Mo; O to 2 Mo"}, "top_above_the_minimum_before_it_eV": {"our DFT code": 0.672, "VASP": 0.669, "difference": "0.003 eV, 0.4% of their mean size"}, "top_above_the_minimum_after_it_eV": {"our DFT code": 0.954, "VASP": 0.954, "difference": "0.000 eV, 0.0% of their mean size"}, "run_times": ["r²SCAN+rVV10 single point on a slab in our DFT code, with a search for lower electronic states, 3 runs (88 atoms): 166 to 375 s each on 16 vCPUs (AMD EPYC)."]}